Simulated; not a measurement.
{"material": "One layer of GaS on one polar layer of CuInP₂S₆, in both of its polarities", "series": ["One layer of a semiconductor on one of CuInP₂S₆: the semiconductor, and with it the polar layer's strain changes", "One layer of GaS on one polar layer: the polar layer, and with it that layer's strain changes"], "method": "Plane-wave PAW DFT in VASP, with static nuclei and a dipole correction, for a free-standing stack. It's relaxed in r²SCAN+rVV10 at 600 eV and 6×6 k-points, and again in each of rev-vdW-DF2 and optB86b-vdW, on that method's own lattice. The cell has √3×√3 of the semiconductor, on its own lattice, over 1×1 of the polar layer, which is strained to fit it. Their lattices are 30° apart. HSE06-D3(BJ) gives single points on the r²SCAN+rVV10 structures, at 450 eV and 3×3 k-points. Levels are generalised Kohn–Sham ones, on the mesh and the lines of symmetry, or for HSE06 on its mesh and at the main method's edges and valleys. Spin–orbit coupling is left out unless it's named, and starts with spin were tried in r²SCAN+rVV10. Each layer's type of structure is assumed, and it may never have been made in that form. In each polarity, every registry in which the layers share a threefold axis was roughly relaxed in rev-vdW-DF2, with the semiconductor as it is and turned by 60°, and all methods take the lowest. No lower symmetry was tried. The FFT grids are set by hand, so that compared runs share them, and VASP warns wherever one is under its accurate size.", "definitions": "The binding energy is against the layers alone on the same lattice, per area of one interface, and a spacing is between the facing planes of atoms. The potential's step is the electrostatic potential in the vacuum above less that below, and so is positive where the dipole points up. An electron's vacuum level is that much higher below than above. The polarisation is the dipole per area, which is ε₀ times the step. The moved electrons are those that cross the middle of a gap as the layers are put together. A layer's edge is its highest filled or lowest empty state that lies mostly on its atoms, and is null if under 70% of that state does, if it may be a nearly free state, if the filled and empty bands cross, or if none was among the calculated bands.", "known_errors": ["These junctions weren't checked against measurements. The polar layer's strain moves its band edges, and a real junction would have a moiré in its place.", "These methods' gaps, HSE06's included, are usually under a free layer's quasiparticle gap, so they can close the gap, and move charge across it, where a real junction wouldn't."], "doubts": ["HSE06-D3(BJ)'s energy between the polarities is probably too large. In the first four junctions with Cu it was about twice r²SCAN+rVV10's, and nearly all from D3's pairwise term."], "layers_from_the_bottom": [{"layer": "CuInP₂S₆", "structure": "of CuInP₂S₆'s type", "r²SCAN+rVV10": {"own_lattice_constant_A": 6.087, "strain_percent": 1.77, "size_of_its_own_step_V": 0.494}}, {"layer": "GaS", "structure": "of GaSe's type", "r²SCAN+rVV10": {"own_lattice_constant_A": 3.576, "strain_percent": 0.0, "size_of_its_own_step_V": 0.0}}], "polarities": {"its dipole towards the semiconductor, which lies on its side with the Cu": {"binding_energy_meV_per_A2": {"r²SCAN+rVV10": 16.67}, "spacing_A": {"r²SCAN+rVV10": 3.17, "rev-vdW-DF2": 3.11, "optB86b-vdW": 3.12}, "potential's_step_V": {"r²SCAN+rVV10": 0.573, "rev-vdW-DF2": 0.494, "optB86b-vdW": 0.487, "HSE06-D3(BJ)": 0.584}, "electrons_moved_up_to_the_semiconductor_1e12_per_cm2": {"r²SCAN+rVV10": [-0.49]}, "gap_eV": {"r²SCAN+rVV10": 1.989, "rev-vdW-DF2": 1.488, "rev-vdW-DF2 with spin–orbit coupling": 1.476, "optB86b-vdW": 1.534, "HSE06": 2.691}, "valence_and_conduction_edges_against_the_vacuum_above_eV": {"r²SCAN+rVV10": [-6.075, -4.086], "rev-vdW-DF2": [-6.08, -4.592], "rev-vdW-DF2 with spin–orbit coupling": [-6.067, -4.591], "optB86b-vdW": [-6.043, -4.509], "HSE06": [-6.547, -3.856]}, "their_places_in_the_common_cell's_folded_zone": {"r²SCAN+rVV10": ["Γ, with 100% and 0% on the layers from the bottom", "Γ, with 94% and 6% on the layers from the bottom"], "rev-vdW-DF2 with spin–orbit coupling": ["K, with 100% and 0% on the layers from the bottom", "Γ, with 89% and 11% on the layers from the bottom"], "HSE06": ["K, with 100% and 0% on the layers from the bottom", "Γ, with 94% and 6% on the layers from the bottom"]}, "alignment": {"r²SCAN+rVV10": "straddling, with the valence edge on the polar layer and the conduction edge on the polar layer", "rev-vdW-DF2": "straddling, with the valence edge on the polar layer and the conduction edge on the polar layer", "rev-vdW-DF2 with spin–orbit coupling": "straddling, with the valence edge on the polar layer and the conduction edge on the polar layer", "optB86b-vdW": "straddling, with the valence edge on the polar layer and the conduction edge on the polar layer", "HSE06": "straddling, with the valence edge on the polar layer and the conduction edge on the polar layer"}, "semiconductor's_valence_and_conduction_edges_over_the_polar_layer's_eV": {"r²SCAN+rVV10": [null, 0.33], "rev-vdW-DF2": [null, null], "rev-vdW-DF2 with spin–orbit coupling": [null, null], "optB86b-vdW": [null, null], "HSE06": [-0.155, 0.269]}, "semiconductor's_edges_against_the_vacuum_below_the_polar_layer_eV": {"r²SCAN+rVV10": [null, -4.328], "rev-vdW-DF2": [null, null], "rev-vdW-DF2 with spin–orbit coupling": [null, null], "optB86b-vdW": [null, null], "HSE06": [-7.285, -4.17]}}, "its dipole away from the semiconductor, which lies on its side without the Cu": {"binding_energy_meV_per_A2": {"r²SCAN+rVV10": 14.94}, "spacing_A": {"r²SCAN+rVV10": 3.22, "rev-vdW-DF2": 3.15, "optB86b-vdW": 3.15}, "potential's_step_V": {"r²SCAN+rVV10": -0.489, "rev-vdW-DF2": -0.409, "optB86b-vdW": -0.413, "HSE06-D3(BJ)": -0.503}, "electrons_moved_up_to_the_semiconductor_1e12_per_cm2": {"r²SCAN+rVV10": [0.23]}, "gap_eV": {"r²SCAN+rVV10": 1.725, "rev-vdW-DF2": 1.244, "rev-vdW-DF2 with spin–orbit coupling": 1.242, "optB86b-vdW": 1.305, "HSE06": 2.262}, "valence_and_conduction_edges_against_the_vacuum_above_eV": {"r²SCAN+rVV10": [-6.414, -4.689], "rev-vdW-DF2": [-6.353, -5.109], "rev-vdW-DF2 with spin–orbit coupling": [-6.35, -5.108], "optB86b-vdW": [-6.328, -5.023], "HSE06": [-6.734, -4.472]}, "their_places_in_the_common_cell's_folded_zone": {"r²SCAN+rVV10": ["0.47 of the way from Γ to M, with 8% and 92% on the layers from the bottom", "Γ, with 98% and 2% on the layers from the bottom"], "rev-vdW-DF2 with spin–orbit coupling": ["0.53 of the way from Γ to M, with 11% and 89% on the layers from the bottom", "Γ, with 97% and 3% on the layers from the bottom"], "HSE06": ["0.47 of the way from Γ to M, with 7% and 93% on the layers from the bottom", "Γ, with 98% and 2% on the layers from the bottom"]}, "alignment": {"r²SCAN+rVV10": "staggered, with the valence edge on the semiconductor and the conduction edge on the polar layer", "rev-vdW-DF2": "staggered, with the valence edge on the semiconductor and the conduction edge on the polar layer", "rev-vdW-DF2 with spin–orbit coupling": "staggered, with the valence edge on the semiconductor and the conduction edge on the polar layer", "optB86b-vdW": "staggered, with the valence edge on the semiconductor and the conduction edge on the polar layer", "HSE06": "staggered, with the valence edge on the semiconductor and the conduction edge on the polar layer"}, "semiconductor's_valence_and_conduction_edges_over_the_polar_layer's_eV": {"r²SCAN+rVV10": [0.18, 0.986], "rev-vdW-DF2": [0.176, 1.17], "rev-vdW-DF2 with spin–orbit coupling": [0.158, 1.169], "optB86b-vdW": [0.158, 1.136], "HSE06": [0.376, 0.938]}, "semiconductor's_edges_against_the_vacuum_below_the_polar_layer_eV": {"r²SCAN+rVV10": [-5.925, -3.214], "rev-vdW-DF2": [-5.944, -3.529], "rev-vdW-DF2 with spin–orbit coupling": [-5.941, -3.53], "optB86b-vdW": [-5.915, -3.474], "HSE06": [-6.231, -3.031]}}}, "changes_as_the_dipole_turns_towards_the_semiconductor": {"energy_meV_per_A2": {"r²SCAN+rVV10": -1.73, "rev-vdW-DF2": -1.51, "optB86b-vdW": -1.48, "HSE06-D3(BJ)": -3.56}, "methods_agree_on_the_lower_polarity": "yes", "potential's_step_V": {"r²SCAN+rVV10": 1.061, "rev-vdW-DF2": 0.903, "optB86b-vdW": 0.9, "HSE06-D3(BJ)": 1.087}, "mean_electrostatic_potential_at_the_semiconductor's_atoms_over_the_polar_layer's_V": {"r²SCAN+rVV10": 0.577, "rev-vdW-DF2": 0.491, "rev-vdW-DF2 with spin–orbit coupling": 0.49, "optB86b-vdW": 0.486, "HSE06": 0.592}, "semiconductor's_valence_edge_over_the_polar_layer's_eV": {"HSE06": -0.531}, "semiconductor's_conduction_edge_over_the_polar_layer's_eV": {"r²SCAN+rVV10": -0.656, "HSE06": -0.669, "methods_agree_on_the_sign": "yes"}}, "r²SCAN+rVV10_structure_with_the_dipole_towards_the_semiconductor": {"cell_A": [[5.3645, -3.0972, 0.0], [5.3645, 3.0972, 0.0], [0.0, 0.0, 26.0]], "fractional_positions": {"Cu": "0.0000 0.0000 0.4069", "In": "0.3333 0.3333 0.3407", "P": "0.6667 0.6667 0.3916; 0.6667 0.6667 0.3060", "S": "0.6420 0.9976 0.4143; 0.3465 0.9768 0.2860; 0.3605 0.6420 0.4143; 0.6766 0.3465 0.2860; 0.9976 0.3605 0.4143; 0.9768 0.6766 0.2860; 0.0000 0.0000 0.5361; 0.0000 0.0000 0.7138; 0.3333 0.3333 0.5368; 0.3333 0.3333 0.7132; 0.6667 0.6667 0.5374; 0.6667 0.6667 0.7128", "Ga": "0.3320 0.0011 0.5781; 0.3318 0.0005 0.6718; 0.6669 0.3320 0.5781; 0.6677 0.3318 0.6718; 0.0011 0.6669 0.5781; 0.0005 0.6677 0.6718"}}, "run_times": ["r²SCAN+rVV10 relaxation in VASP, 2 runs (4 atoms): 421 to 464 s each on 8 vCPUs (AMD EPYC).", "r²SCAN+rVV10 relaxation in VASP, 3 runs (10 atoms): 781 to 1,347 s each on 16 vCPUs (AMD EPYC).", "rev-vdW-DF2 relaxation in VASP, 2 runs (4 to 10 atoms): 238 to 814 s each on 8 vCPUs (AMD EPYC, Intel Xeon).", "rev-vdW-DF2 relaxation in VASP (10 atoms): 440 s on 16 vCPUs (AMD EPYC).", "rev-vdW-DF2 relaxation in VASP, 14 runs (22 atoms): 261 to 816 s each on 32 vCPUs (AMD EPYC, Intel Xeon).", "r²SCAN+rVV10 relaxation in VASP, 3 runs (22 atoms): 765 to 2,605 s each on 32 vCPUs (AMD EPYC).", "r²SCAN+rVV10 single point and bands in VASP, 2 runs (22 atoms): 2,138 to 3,537 s each on 32 vCPUs (AMD EPYC).", "r²SCAN+rVV10 single points in VASP (12 atoms): 492 s on 16 vCPUs (AMD EPYC).", "rev-vdW-DF2 single point and bands in VASP, 2 runs (22 atoms): 707 to 1,174 s each on 32 vCPUs (AMD EPYC).", "rev-vdW-DF2 single point and bands with spin–orbit coupling in VASP, 2 runs (22 atoms): 2,229 to 3,021 s each on 32 vCPUs (Intel Xeon).", "rev-vdW-DF2 single points in VASP (12 atoms): 846 s on 8 vCPUs (AMD EPYC).", "optB86b-vdW relaxation in VASP, 2 runs (4 to 10 atoms): 241 to 834 s each on 8 vCPUs (AMD EPYC).", "optB86b-vdW relaxation in VASP (10 atoms): 554 s on 16 vCPUs (AMD EPYC).", "optB86b-vdW relaxation in VASP, 2 runs (22 atoms): 794 to 1,450 s each on 32 vCPUs (AMD EPYC).", "optB86b-vdW single point and bands in VASP, 2 runs (22 atoms): 726 to 1,497 s each on 32 vCPUs (AMD EPYC).", "optB86b-vdW single points in VASP (12 atoms): 452 s on 8 vCPUs (AMD EPYC).", "r²SCAN+rVV10 single points with spin in VASP, 2 runs (22 atoms): 1,326 to 1,623 s each on 32 vCPUs (AMD EPYC).", "r²SCAN+rVV10 single points of the layers, together and alone, in VASP, 2 runs (22 atoms): 983 to 1,997 s each on 32 vCPUs (AMD EPYC, Intel Xeon).", "HSE06-D3(BJ) single point in VASP, 2 runs (22 atoms): 1,110 to 1,636 s each on 32 vCPUs (AMD EPYC, Intel Xeon)."]}